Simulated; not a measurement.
{"property": "nucleation of a metal on a surface: a small cluster, flat against heaped", "metal": "Pd", "atoms": 2, "substrate": "Al(111)", "series": ["Pd clusters on Al(111), by the number of atoms", "Clusters of 2 atoms on Al(111), by the metal", "Clusters of 2 Pd atoms, by the substrate"], "slab": "The slab was cut from the bulk crystal, and its lowest 32 atoms are held. Its cell has 64 atoms.", "method": "Plane-wave PAW DFT, with a dipole correction, a 3×3 k-mesh and 0.15 eV of Gaussian smearing, from which the energies are extrapolated to none. r²SCAN+rVV10 (cutoff 450 eV) chose the structures. RPBE (420 eV) and PBEsol (420 eV) relaxed those again wherever they give a value, with no wider search. Each of these has its own lattice constant. In the DFT code each final energy had a search for lower electronic states with collinear spins, which doesn't try every magnetic order. There is no spin–orbit, zero-point or thermal term, and no vibrations were calculated. The free atom is in each method's lowest state, which needn't be the real atom's.", "search": "The learned potentials PET-MAD-S v1.6.0 and PET-OMat-S v1.0.0 (with D3) relaxed 200 random, grown and altered starts, and any that split or came within 4.3 Å of its periodic image was dropped. r²SCAN+rVV10 at 450 eV on a 2×2 k-mesh shifted off Γ began to relax 7 of their low structures, and went on with 4, of which 2 had the full settings. A potential also chose some of the relaxations' steps, but every structure here ends on DFT's own forces (at most 0.06 eV/Å, or 0.08 in the other relaxed methods).", "definitions": "A cluster is heaped if an atom sits on top of others, or stands over 1.2 Å above one and clearly further from the slab, so an upright one counts. Any other is called flat, and can be tilted, puckered or even three-dimensional. Either may be a saddle. One under which a bond of the slab has parted counts apart, as reacted. Reactions, alloying and defects weren't searched for. But for their difference, the energies are of the lower of flat and heaped, and a positive binding is a gain.", "known_errors": "This method missed our own marks against measurements. In r²SCAN+rVV10, dimers' binding on metals had a median error of 47% (0.09 eV; always guessing the measured median gives 34%), too strong in 6 of 14, with the right sign in 10 of 11 changes over 0.1 eV. Lone atoms' binding, nearly all on metals, had a median error of 26% (0.53 eV; always guessing the measured median gives 15%), too strong in 21 of 26, with the right sign in 48 of 62 changes over 0.1 eV. Whether the flat cluster of six is the lower gave the observed wetting in 50 of 59 pairs, and wrongly said 'wets' in 9 and 'does not wet' in 0, while guessing that metals alone are wetted gets 50. No nitride, silica or passivated face was among these. A search of twice the effort from another seed, on 25 random pairs of this sort, ended over 0.1 eV lower for 8 of 129 structures and as much higher for 1 (by at most 1.2 eV, or 11% of that one's binding against free atoms). It found 6 forms that the first hadn't, and missed 3. With a denser mesh (and a metal one layer thicker) or a wider sheet, the binding per atom of 12 clusters of four against free atoms moved by at most 0.09 eV (2%). Heaped less flat moved by at most 0.11 eV (10% of its mean size), but for one case whose new search missed the lowest heap, by 2.0 eV.", "doubts": ["Bulk Pd is magnetic in r²SCAN+rVV10 and RPBE, which the real metal isn't."], "energies_eV": {"binding per atom, against lone adatoms": {"r²SCAN+rVV10": 0.09, "RPBE": 0.04, "PBEsol": 0.09}, "binding of the last atom, against a lone adatom": {"r²SCAN+rVV10": 0.18, "RPBE": 0.07, "PBEsol": 0.18}, "energy per atom over the bulk metal": {"r²SCAN+rVV10": -0.24, "RPBE": -0.65, "PBEsol": -0.32}, "binding per atom, against free atoms": {"r²SCAN+rVV10": 4.68, "RPBE": 3.74, "PBEsol": 4.77}}, "agreement_on_the_sign": {"binding per atom, against lone adatoms": "too close to tell, as a value is within 0.04 eV of zero"}, "forms_not_found": {"heaped": "The potentials' search gave no heaped structure, so DFT tried none."}, "structures_in_r²SCAN+rVV10": {"surface_cell_ang": [[11.28, 0.0], [5.64, 9.77]], "flat": {"shape": "a line", "raised_atoms": 0, "distances_between_neighbours_ang": [2.84], "each_atom's_nearest_in_the_slab_ang": ["Al 2.37, Al 2.41, Al 2.42", "Al 2.37, Al 2.41, Al 2.41"], "heights_over_the_clean_slab's_highest_atom_but_H_ang": [1.7, 1.7], "largest_move_of_a_slab_atom_but_H_ang": 0.13, "atoms'_Hirshfeld_moments_muB": [0.0, 0.0], "moment_of_the_cell_muB": 0.0, "work_function_eV": 4.06, "binding_within_the_cluster_lifted_off_and_frozen_eV": 1.14, "binding_of_that_frozen_cluster_to_the_slab_eV": 8.21, "distance_to_its_periodic_image_ang": 8.4, "atoms_from_its_middle_ang": ["Pd 0.71 -1.23 0.00", "Pd -0.71 1.23 0.00"], "nearest_slab_atoms_ang": ["Al -0.74 -2.06 -1.68", "Al -2.16 0.40 -1.68", "Al 2.27 -2.03 -1.65", "Al -0.63 2.99 -1.64", "Al 0.87 0.51 -1.67"]}}, "lone_adatom": {"binding_against_the_free_atom_eV": {"r²SCAN+rVV10": 4.59, "RPBE": 3.71, "PBEsol": 4.67}, "in_r²SCAN+rVV10": {"each_atom's_nearest_in_the_slab_ang": ["Al 2.39, Al 2.39, Al 2.39"], "heights_over_the_clean_slab's_highest_atom_but_H_ang": [1.67], "largest_move_of_a_slab_atom_but_H_ang": 0.11, "atoms'_Hirshfeld_moments_muB": [0.0], "moment_of_the_cell_muB": 0.0, "work_function_eV": 4.04}}, "free_atom's_unpaired_electrons": {"r²SCAN+rVV10": 0.0, "RPBE": 0.0, "PBEsol": 0.0}, "bulk_metal_cohesive_energy_eV": {"r²SCAN+rVV10": 4.44, "RPBE": 3.09, "PBEsol": 4.44}, "clean_slab_in_r²SCAN+rVV10": {"work_function_eV": 4.14}, "run_times": ["search for a cluster's structures on the learned potential PET-MAD-S v1.6.0, 2 runs (65 to 66 atoms): 141 to 377 s each on 8 vCPUs (AMD EPYC).", "search for a cluster's structures on the learned potential PET-OMat-S v1.0.0, 2 runs (65 to 66 atoms): 83 to 177 s each on 8 vCPUs (AMD EPYC).", "r²SCAN+rVV10 points of a first look at a cluster (first steps chosen on PET-MAD-S v1.6.0, corrected to them), in the DFT code, 7 runs (65 to 66 atoms): 16 to 26 s each on one H100.", "r²SCAN+rVV10 points of a first look at a cluster (first steps chosen on PET-OMat-S v1.0.0, corrected to them), in the DFT code, 6 runs (65 to 66 atoms): 14 to 24 s each on one H100.", "r²SCAN+rVV10 points that relax a cluster (first steps chosen on PET-MAD-S v1.6.0, corrected to them), in the DFT code (66 atoms): 17 s on one H100.", "r²SCAN+rVV10 points that relax a cluster, with the search for lower states (first steps chosen on PET-MAD-S v1.6.0, corrected to them), in the DFT code, 2 runs (66 atoms): 25 to 30 s each on one H100.", "RPBE points that relax a cluster, with the search for lower states (first steps chosen on PET-MAD-S v1.6.0, corrected to them), in the DFT code (66 atoms): 19 s on one H100.", "PBEsol points that relax a cluster, with the search for lower states (first steps chosen on PET-MAD-S v1.6.0, corrected to them), in the DFT code (66 atoms): 20 s on one H100.", "r²SCAN+rVV10 single points of a cluster lifted off its slab, with the search for lower states, in the DFT code (2 atoms): 11 s on one H100.", "r²SCAN+rVV10 relaxation of a bulk metal in the DFT code, 2 runs (1 atoms): 7 to 9 s each on 8 vCPUs (AMD EPYC).", "r²SCAN+rVV10 relaxation of a clean slab (64 atoms): 83 s on 16 vCPUs (AMD EPYC).", "test of whether clusters break a slab's bonds, on the learned potential PET-MAD-S v1.6.0 (68 atoms): 158 s on 4 vCPUs (AMD EPYC).", "test of whether clusters break a slab's bonds, on the learned potential PET-OMat-S v1.0.0 (68 atoms): 75 s on 4 vCPUs (AMD EPYC).", "r²SCAN+rVV10 points that relax a cluster, with the search for lower states (first steps chosen on PET-OMat-S v1.0.0, corrected to them), in the DFT code, 2 runs (65 atoms): 24 to 26 s each on one H100.", "RPBE relaxation of a bulk metal in the DFT code, 2 runs (1 atoms): 6 to 12 s each on 8 vCPUs (AMD EPYC).", "RPBE relaxation of a clean slab, 2 runs (64 atoms): 8 to 51 s each on 16 vCPUs (AMD EPYC).", "RPBE points that relax a cluster, with the search for lower states (first steps chosen on PET-OMat-S v1.0.0, corrected to them), in the DFT code (65 atoms): 17 s on one H100.", "PBEsol relaxation of a bulk metal in the DFT code, 2 runs (1 atoms): 5 to 7 s each on 8 vCPUs (AMD EPYC).", "PBEsol relaxation of a clean slab, 2 runs (64 atoms): 7 to 42 s each on 16 vCPUs (AMD EPYC).", "PBEsol points that relax a cluster, with the search for lower states (first steps chosen on PET-OMat-S v1.0.0, corrected to them), in the DFT code (65 atoms): 24 s on one H100.", "r²SCAN+rVV10 single point of a clean slab, with the search for lower states, in the DFT code (64 atoms): 96 s on 16 vCPUs (AMD EPYC).", "r²SCAN+rVV10 states of a free atom in the DFT code (1 atoms): 108 s on 8 vCPUs (AMD EPYC).", "RPBE single point of a clean slab, with the search for lower states, in the DFT code (64 atoms): 65 s on 16 vCPUs (AMD EPYC).", "RPBE states of a free atom in the DFT code (1 atoms): 18 s on 8 vCPUs (AMD EPYC).", "PBEsol single point of a clean slab, with the search for lower states, in the DFT code (64 atoms): 65 s on 16 vCPUs (AMD EPYC).", "PBEsol states of a free atom in the DFT code (1 atoms): 14 s on 8 vCPUs (AMD EPYC)."]}